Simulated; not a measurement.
{"series": "Thermal ALD on Ir(100) with H2", "what_changes": "the metal's precursor", "about": "These values are gathered from the members' own records, and the series may have further members that aren't given here. A pair of members is compared in the methods that have both. The methods disagree on it if two put it in opposite orders, each by more than any stated margin, and it's otherwise too close to tell if one is within that margin. Signs are counted likewise. A percentage is null where the mean size is within the margin. Agreement between methods doesn't show that they're right.", "quantities": [{"quantity": "the lowest temperature at which the film grows, limited or not, in K", "methods_and_checks": ["Our own mean-field simulations of thermal ALD on one face of the film, every 25 °C from 50 to 650 °C, with rate constants from plane-wave DFT: rev-vdW-DF2's structures and vibrations, and each functional's single points. Doses are 10 Pa of the precursor for 2 s and 100 Pa of each co-reactant for 10 s. optB88-vdW is close kin to rev-vdW-DF2, and RPBE has no dispersion, which can give a molecule a false barrier to landing. The model has only the film's own surface and buries free carbon only where a quantity says so, so it can miss the decomposition that ends a real window. It assumes that by-products never return, so that an uphill cycle can run, that a dose of Si or B limits itself, and that just one layer of a compound film can react in a cycle, and mixes freely. It also assumes that H and a co-reactant's own species don't crowd the precursor's, though in DFT's layers they do. Many windows rest on that, so a note gives rev-vdW-DF2's value with shared crowding where it differs. Each cycle has its own list of steps, whose choice can change a carbon-bearing precursor's growth hundreds of times, and decide whether there is any. A full layer can jam, since a step's products need their whole size in it, which can give a false lack of growth. Growth can be very sensitive to those sizes: making one residue 7% smaller cut one cycle's a hundredfold, and giving fragments that differ only in H their own sizes, in place of one, moved some onsets by over 200 K, in several functionals alike. Growth counts as the film's where it's near its composition, the precursor doesn't go on depositing with its residues, and no one foreign solid stays favoured, with over one atom a nm² of its foreign elements on the face, through all the doses (in unlimited growth, the precursor's) of the last cycle, or of most of the last ones where they swing. One usually is after some dose, so a real film may be impure. Growth doesn't count as self-limited where a longer dose of the precursor, or of a co-reactant with Al or Zn, was found to raise the deposit steeply, to several layers. All four functionals put every checked deposition from a halide, a carbonyl or RuO4 too far uphill, by about half of its enthalpy's mean size, so a lack of growth, or etching, may be false even where they agree. This model missed our pass mark against published processes (70% of each outcome right, and temperatures within 50 K, better than guessing their median and 75% in order). So did an earlier version, whose cases guided its changes. It ran at its own doses, on flat faces, and is fitted to no case, but wasn't built blind to any. Growth counted, self-limited or not, at any temperature that the paper tried, unless one foreign solid stayed favoured. The figures are rev-vdW-DF2's. Its new cases are too few for a pass. Of 6 processes that grew the metal, it grew it in 3, but all of those are just old cases with one more dose. In 6 that grew an oxide or a nitride, it grew no metal, but nothing else either. For 7 precursors, its temperatures of decomposition were a mean 219 K from the published ones (42% of the absolute temperature; +162 K with its sign), or 120 K (23%; +40 K) if their carbon can become graphite, against 85 K for guessing their median. Many of the published ones are only upper bounds, and one is disputed. On the old cases, which are no test of the changes, it grew the metal in 19 of the 24 that did (RPBE in 4, and rev-vdW-DF2 in 2 if every adsorbate crowds every other), and wrongly in 3 of the 11 that didn't. It was off by 78 K (16%; +58 K) in 18 lowest reported temperatures of growth, against 47 K for guessing, and by 267 K (50%; +255 K) in 8 of decomposition, or 126 K (24%; +37 K) with graphite, against 86 K. Temperatures outside 50 to 650 °C count as those ends, and without graphite 9 of the 15 precursors didn't decompose below 650 °C. Most of the processes that grew the metal burn the ligands of Ru, Rh or Ir, and none confirms the model's growth from a chloride, or of a silicide or an aluminide. The model also missed our pass mark on published processes for Co, Cu, Ni, Pt, W and four nitrides, with no silicide or aluminide among them. They were listed beforehand, but the model was then changed after runs on closely related cycles, and a few weren't calculated. In rev-vdW-DF2 it grew the metal in 13 of 15 that did (7 if every adsorbate crowds every other, and 4 in RPBE), though two of those were only a Cu precursor's own decomposition. The count stayed at 13 until more of nitrogen's steps were added, which made it 14, but that came after these results had been seen, so the gain is no test. It grew the metal in just 2 of 12 more that had been set aside as poorer tests. It grew a conducting nitride in 2 of 10 that did, and only from 450 °C. Of 28 that gave an oxide, another nitride or nothing, it wrongly grew the conductor in 11 (4 with that crowding), and nothing in 14. With O₂ or O₃ as the only co-reactant, all 12 processes of Co, Cu, Ni and W really gave oxides, but it gave the metal in 7. It was off by a mean 122 K (23% of the absolute temperature; +89 K with its sign) in 11 lowest reported temperatures of growth, most of all on the nitrides, against 79 K for guessing their median. In 11 temperatures of decomposition, many only bounds and none on Cu or Ni, it was off by 264 K (51%; +264 K), or 135 K (26%; +84 K) with graphite, against 66 K. Those figures count as 650 °C the 2 that didn't grow below that, and the 7 that didn't decompose (1 with graphite)."], "members": [{"member": "Ir(C2H4)2(acac)", "note": "None up to 923 K in RPBE. At 300 °C rev-vdW-DF2 favours solid C after Ir(C2H4)2(acac), by 1.10 eV an atom. The model keeps such atoms on top, for another dose to remove, so a real film may be less pure, or that solid. Its outcome depends on steps whose tops weren't found. As the precursor lands, a ligand already lets go of much of its hold on the metal, so its binding includes that, and its first barriers aren't those of the whole molecule. Whether a search finds such a form is partly chance, and can make similar precursors' binding differ by over 2 eV. The precursor's carbon has no sink in the model's main runs, so any that stays shuts the face, and limits the growth by assumption. A lack of deposition by the precursor alone, or a window's upper end, is therefore no sign that it's stable. In the other limit, if its carbon can also become graphite with no barrier, which may be too easy, the precursor alone first goes on depositing at 175 °C in rev-vdW-DF2. Only bare C atoms and chains become graphite, so any other fragments can jam the face, and delay that by over 100 K.", "rev-vdW-DF2": 448.0, "r²SCAN+rVV10": 473.0, "optB88-vdW": 473.0}, {"member": "Ir(C2H4)2Cp", "note": "None up to 923 K in RPBE. With shared crowding, 623 K. At 350 °C rev-vdW-DF2 favours solid C after Ir(C2H4)2Cp, by 1.08 eV an atom. The model keeps such atoms on top, for another dose to remove, so a real film may be less pure, or that solid. The precursor's carbon has no sink in the model's main runs, so any that stays shuts the face, and limits the growth by assumption. A lack of deposition by the precursor alone, or a window's upper end, is therefore no sign that it's stable. Only bare C atoms and chains become graphite, so any other fragments can jam the face, and delay that by over 100 K.", "rev-vdW-DF2": 548.0, "r²SCAN+rVV10": 523.0, "optB88-vdW": 498.0}, {"member": "Ir(CH2CHCH2)(CO)3", "note": "None up to 923 K in optB88-vdW. Perhaps lower in rev-vdW-DF2 and RPBE. With shared crowding, none. The cycles already deposit from 323 K in optB88-vdW (solid C), and only the favouring of that solid keeps this from counting. How much of it would form wasn't calculated. At 225 °C rev-vdW-DF2 favours solid C after Ir(CH2CHCH2)(CO)3, by 1.42 eV an atom. The model keeps such atoms on top, for another dose to remove, so a real film may be less pure, or that solid. As the precursor lands, a ligand already lets go of much of its hold on the metal, so its binding includes that, and its first barriers aren't those of the whole molecule. Whether a search finds such a form is partly chance, and can make similar precursors' binding differ by over 2 eV. The precursor's carbon has no sink in the model's main runs, so any that stays shuts the face, and limits the growth by assumption. A lack of deposition by the precursor alone, or a window's upper end, is therefore no sign that it's stable. In the other limit, if its carbon can also become graphite with no barrier, which may be too easy, the precursor alone first goes on depositing at 175 °C in rev-vdW-DF2. Only bare C atoms and chains become graphite, so any other fragments can jam the face, and delay that by over 100 K.", "rev-vdW-DF2": 323.0, "r²SCAN+rVV10": 348.0, "RPBE": 323.0}, {"member": "Ir(CH2CHCH2)3", "note": "None up to 923 K in RPBE. At 350 °C rev-vdW-DF2 favours solid C after Ir(CH2CHCH2)3, by 1.06 eV an atom. The model keeps such atoms on top, for another dose to remove, so a real film may be less pure, or that solid. The precursor's carbon has no sink in the model's main runs, so any that stays shuts the face, and limits the growth by assumption. A lack of deposition by the precursor alone, or a window's upper end, is therefore no sign that it's stable. In the other limit, if its carbon can also become graphite with no barrier, which may be too easy, the precursor alone first goes on depositing at 150 °C in rev-vdW-DF2. Only bare C atoms and chains become graphite, so any other fragments can jam the face, and delay that by over 100 K.", "rev-vdW-DF2": 548.0, "r²SCAN+rVV10": 473.0, "optB88-vdW": 448.0}, {"member": "Ir(CH2CHCHCH2)Cp", "note": "None up to 923 K in RPBE. With shared crowding, 648 K. At 350 °C rev-vdW-DF2 favours solid C after Ir(CH2CHCHCH2)Cp, by 1.14 eV an atom. The model keeps such atoms on top, for another dose to remove, so a real film may be less pure, or that solid. The precursor's carbon has no sink in the model's main runs, so any that stays shuts the face, and limits the growth by assumption. A lack of deposition by the precursor alone, or a window's upper end, is therefore no sign that it's stable. In the other limit, if its carbon can also become graphite with no barrier, which may be too easy, the precursor alone first goes on depositing at 225 °C in rev-vdW-DF2. Only bare C atoms and chains become graphite, so any other fragments can jam the face, and delay that by over 100 K. Such swings need the model's uniform layer, and may not be real.", "rev-vdW-DF2": 548.0, "r²SCAN+rVV10": 523.0, "optB88-vdW": 523.0}, {"member": "Ir(EtCp)(chd)", "note": "None up to 923 K in RPBE. With shared crowding, 673 K. At 350 °C rev-vdW-DF2 favours solid C after Ir(EtCp)(chd), by 0.88 eV an atom. The model keeps such atoms on top, for another dose to remove, so a real film may be less pure, or that solid. The precursor's carbon has no sink in the model's main runs, so any that stays shuts the face, and limits the growth by assumption. A lack of deposition by the precursor alone, or a window's upper end, is therefore no sign that it's stable. In the other limit, if its carbon can also become graphite with no barrier, which may be too easy, the precursor alone first goes on depositing at 300 °C in rev-vdW-DF2. Only bare C atoms and chains become graphite, so any other fragments can jam the face, and delay that by over 100 K.", "rev-vdW-DF2": 548.0, "optB88-vdW": 523.0}, {"member": "Ir(EtCp)(cod)", "note": "None up to 923 K in RPBE. With shared crowding, 673 K. At 350 °C rev-vdW-DF2 favours solid C after Ir(EtCp)(cod), by 0.97 eV an atom. The model keeps such atoms on top, for another dose to remove, so a real film may be less pure, or that solid. The precursor's carbon has no sink in the model's main runs, so any that stays shuts the face, and limits the growth by assumption. A lack of deposition by the precursor alone, or a window's upper end, is therefore no sign that it's stable. In the other limit, if its carbon can also become graphite with no barrier, which may be too easy, the precursor alone first goes on depositing at 325 °C in rev-vdW-DF2. Only bare C atoms and chains become graphite, so any other fragments can jam the face, and delay that by over 100 K.", "rev-vdW-DF2": 573.0, "r²SCAN+rVV10": 573.0, "optB88-vdW": 548.0}, {"member": "Ir(MeCp)(chd)", "note": "With shared crowding, 648 K. How much of it would form wasn't calculated. At 325 °C rev-vdW-DF2 favours solid C after Ir(MeCp)(chd), by 0.98 eV an atom. The model keeps such atoms on top, for another dose to remove, so a real film may be less pure, or that solid. As the precursor lands, a ligand already lets go of much of its hold on the metal, so its binding includes that, and its first barriers aren't those of the whole molecule. Whether a search finds such a form is partly chance, and can make similar precursors' binding differ by over 2 eV. The precursor's carbon has no sink in the model's main runs, so any that stays shuts the face, and limits the growth by assumption. A lack of deposition by the precursor alone, or a window's upper end, is therefore no sign that it's stable. In the other limit, if its carbon can also become graphite with no barrier, which may be too easy, the precursor alone first goes on depositing at 325 °C in rev-vdW-DF2. Only bare C atoms and chains become graphite, so any other fragments can jam the face, and delay that by over 100 K.", "rev-vdW-DF2": 523.0, "r²SCAN+rVV10": 548.0, "optB88-vdW": 523.0, "RPBE": 873.0}, {"member": "Ir(MeCp)(cod)", "note": "None up to 923 K in RPBE. With shared crowding, 623 K. At 350 °C rev-vdW-DF2 favours solid C after Ir(MeCp)(cod), by 0.96 eV an atom. The model keeps such atoms on top, for another dose to remove, so a real film may be less pure, or that solid. The precursor's carbon has no sink in the model's main runs, so any that stays shuts the face, and limits the growth by assumption. A lack of deposition by the precursor alone, or a window's upper end, is therefore no sign that it's stable. In the other limit, if its carbon can also become graphite with no barrier, which may be too easy, the precursor alone first goes on depositing at 325 °C in rev-vdW-DF2. Only bare C atoms and chains become graphite, so any other fragments can jam the face, and delay that by over 100 K.", "rev-vdW-DF2": 548.0, "r²SCAN+rVV10": 548.0, "optB88-vdW": 523.0}, {"member": "Ir(acac)(CO)2", "note": "None up to 923 K in RPBE. The cycles already deposit from 573 K in RPBE (solid C), and only the favouring of that solid keeps this from counting. How much of it would form wasn't calculated. At 300 °C rev-vdW-DF2 favours solid C after Ir(acac)(CO)2, by 1.09 eV an atom. The model keeps such atoms on top, for another dose to remove, so a real film may be less pure, or that solid. The precursor's carbon has no sink in the model's main runs, so any that stays shuts the face, and limits the growth by assumption. A lack of deposition by the precursor alone, or a window's upper end, is therefore no sign that it's stable. In the other limit, if its carbon can also become graphite with no barrier, which may be too easy, the precursor alone first goes on depositing at 175 °C in rev-vdW-DF2. Only bare C atoms and chains become graphite, so any other fragments can jam the face, and delay that by over 100 K.", "rev-vdW-DF2": 448.0, "r²SCAN+rVV10": 448.0, "optB88-vdW": 473.0}, {"member": "Ir(acac)3", "note": "None up to 923 K in RPBE. At 350 °C rev-vdW-DF2 favours solid C after Ir(acac)3, by 0.36 eV an atom. The model keeps such atoms on top, for another dose to remove, so a real film may be less pure, or that solid. The precursor's carbon has no sink in the model's main runs, so any that stays shuts the face, and limits the growth by assumption. A lack of deposition by the precursor alone, or a window's upper end, is therefore no sign that it's stable. Only bare C atoms and chains become graphite, so any other fragments can jam the face, and delay that by over 100 K. Near or below the simulated amounts of C*, DFT's layers rebuild the face or react, so their saturation is unsure, and a real face may go on reacting.", "rev-vdW-DF2": 573.0, "r²SCAN+rVV10": 523.0, "optB88-vdW": 523.0}, {"member": "Ir(cod)Cp", "note": "None up to 923 K in RPBE. With shared crowding, 648 K. At 350 °C rev-vdW-DF2 favours solid C after Ir(cod)Cp, by 1.03 eV an atom. The model keeps such atoms on top, for another dose to remove, so a real film may be less pure, or that solid. The precursor's carbon has no sink in the model's main runs, so any that stays shuts the face, and limits the growth by assumption. A lack of deposition by the precursor alone, or a window's upper end, is therefore no sign that it's stable. In the other limit, if its carbon can also become graphite with no barrier, which may be too easy, the precursor alone first goes on depositing at 300 °C in rev-vdW-DF2. Only bare C atoms and chains become graphite, so any other fragments can jam the face, and delay that by over 100 K.", "rev-vdW-DF2": 573.0, "r²SCAN+rVV10": 548.0, "optB88-vdW": 548.0}, {"member": "Ir(hfac)(CO)2", "note": "With shared crowding, 623 K. How much of it would form wasn't calculated. At 325 °C rev-vdW-DF2 favours solid C after Ir(hfac)(CO)2, by 0.77 eV an atom. The model keeps such atoms on top, for another dose to remove, so a real film may be less pure, or that solid. The precursor's carbon has no sink in the model's main runs, so any that stays shuts the face, and limits the growth by assumption. A lack of deposition by the precursor alone, or a window's upper end, is therefore no sign that it's stable. In the other limit, if its carbon can also become graphite with no barrier, which may be too easy, the precursor alone still stops up to 650 °C in rev-vdW-DF2. Other residues, or fragments that don't reach bare C, can still shut the face, so that is no sign of stability either.", "rev-vdW-DF2": 523.0, "r²SCAN+rVV10": 498.0, "optB88-vdW": 498.0, "RPBE": 873.0}, {"member": "IrCp(CO)2", "note": "With shared crowding, 673 K. How much of it would form wasn't calculated. At 350 °C rev-vdW-DF2 favours solid C after IrCp(CO)2, by 1.36 eV an atom. The model keeps such atoms on top, for another dose to remove, so a real film may be less pure, or that solid. As the precursor lands, a ligand already lets go of much of its hold on the metal, so its binding includes that, and its first barriers aren't those of the whole molecule. Whether a search finds such a form is partly chance, and can make similar precursors' binding differ by over 2 eV. The precursor's carbon has no sink in the model's main runs, so any that stays shuts the face, and limits the growth by assumption. A lack of deposition by the precursor alone, or a window's upper end, is therefore no sign that it's stable. Only bare C atoms and chains become graphite, so any other fragments can jam the face, and delay that by over 100 K. Growth counts as self-limited at 625 to 650 °C in rev-vdW-DF2, but may not be saturated, since at up to 100 K less the deposit rises steeply with a longer dose.", "rev-vdW-DF2": 548.0, "r²SCAN+rVV10": 523.0, "optB88-vdW": 448.0, "RPBE": 923.0}, {"member": "IrF6", "note": "None up to 923 K in rev-vdW-DF2, r²SCAN+rVV10, optB88-vdW and RPBE. IrF4 leaves as fast as its vapour pressure in the model allows at 50 to 75 °C in r²SCAN+rVV10. That rate is an upper bound, and the pressure can be several powers of ten off, so any etching, onset or end of growth there is unsure. Whether the film grows up to 400 °C in rev-vdW-DF2 is reversed if a metal atom can join or leave the film with one halogen, as at a kink."}]}, {"quantity": "the lowest temperature at which the precursor by itself goes on depositing its metal, or a carbide, nitride, oxide or phosphide of it, in K", "methods_and_checks": ["Our own mean-field simulations of thermal ALD on one face of the film, every 25 °C from 50 to 650 °C, with rate constants from plane-wave DFT: rev-vdW-DF2's structures and vibrations, and each functional's single points. Doses are 10 Pa of the precursor for 2 s and 100 Pa of each co-reactant for 10 s. optB88-vdW is close kin to rev-vdW-DF2, and RPBE has no dispersion, which can give a molecule a false barrier to landing. The model has only the film's own surface and buries free carbon only where a quantity says so, so it can miss the decomposition that ends a real window. It assumes that by-products never return, so that an uphill cycle can run, that a dose of Si or B limits itself, and that just one layer of a compound film can react in a cycle, and mixes freely. It also assumes that H and a co-reactant's own species don't crowd the precursor's, though in DFT's layers they do. Many windows rest on that, so a note gives rev-vdW-DF2's value with shared crowding where it differs. Each cycle has its own list of steps, whose choice can change a carbon-bearing precursor's growth hundreds of times, and decide whether there is any. A full layer can jam, since a step's products need their whole size in it, which can give a false lack of growth. Growth can be very sensitive to those sizes: making one residue 7% smaller cut one cycle's a hundredfold, and giving fragments that differ only in H their own sizes, in place of one, moved some onsets by over 200 K, in several functionals alike. Growth counts as the film's where it's near its composition, the precursor doesn't go on depositing with its residues, and no one foreign solid stays favoured, with over one atom a nm² of its foreign elements on the face, through all the doses (in unlimited growth, the precursor's) of the last cycle, or of most of the last ones where they swing. One usually is after some dose, so a real film may be impure. Growth doesn't count as self-limited where a longer dose of the precursor, or of a co-reactant with Al or Zn, was found to raise the deposit steeply, to several layers. All four functionals put every checked deposition from a halide, a carbonyl or RuO4 too far uphill, by about half of its enthalpy's mean size, so a lack of growth, or etching, may be false even where they agree. This model missed our pass mark against published processes (70% of each outcome right, and temperatures within 50 K, better than guessing their median and 75% in order). So did an earlier version, whose cases guided its changes. It ran at its own doses, on flat faces, and is fitted to no case, but wasn't built blind to any. Growth counted, self-limited or not, at any temperature that the paper tried, unless one foreign solid stayed favoured. The figures are rev-vdW-DF2's. Its new cases are too few for a pass. Of 6 processes that grew the metal, it grew it in 3, but all of those are just old cases with one more dose. In 6 that grew an oxide or a nitride, it grew no metal, but nothing else either. For 7 precursors, its temperatures of decomposition were a mean 219 K from the published ones (42% of the absolute temperature; +162 K with its sign), or 120 K (23%; +40 K) if their carbon can become graphite, against 85 K for guessing their median. Many of the published ones are only upper bounds, and one is disputed. On the old cases, which are no test of the changes, it grew the metal in 19 of the 24 that did (RPBE in 4, and rev-vdW-DF2 in 2 if every adsorbate crowds every other), and wrongly in 3 of the 11 that didn't. It was off by 78 K (16%; +58 K) in 18 lowest reported temperatures of growth, against 47 K for guessing, and by 267 K (50%; +255 K) in 8 of decomposition, or 126 K (24%; +37 K) with graphite, against 86 K. Temperatures outside 50 to 650 °C count as those ends, and without graphite 9 of the 15 precursors didn't decompose below 650 °C. Most of the processes that grew the metal burn the ligands of Ru, Rh or Ir, and none confirms the model's growth from a chloride, or of a silicide or an aluminide. The model also missed our pass mark on published processes for Co, Cu, Ni, Pt, W and four nitrides, with no silicide or aluminide among them. They were listed beforehand, but the model was then changed after runs on closely related cycles, and a few weren't calculated. In rev-vdW-DF2 it grew the metal in 13 of 15 that did (7 if every adsorbate crowds every other, and 4 in RPBE), though two of those were only a Cu precursor's own decomposition. The count stayed at 13 until more of nitrogen's steps were added, which made it 14, but that came after these results had been seen, so the gain is no test. It grew the metal in just 2 of 12 more that had been set aside as poorer tests. It grew a conducting nitride in 2 of 10 that did, and only from 450 °C. Of 28 that gave an oxide, another nitride or nothing, it wrongly grew the conductor in 11 (4 with that crowding), and nothing in 14. With O₂ or O₃ as the only co-reactant, all 12 processes of Co, Cu, Ni and W really gave oxides, but it gave the metal in 7. It was off by a mean 122 K (23% of the absolute temperature; +89 K with its sign) in 11 lowest reported temperatures of growth, most of all on the nitrides, against 79 K for guessing their median. In 11 temperatures of decomposition, many only bounds and none on Cu or Ni, it was off by 264 K (51%; +264 K), or 135 K (26%; +84 K) with graphite, against 66 K. Those figures count as 650 °C the 2 that didn't grow below that, and the 7 that didn't decompose (1 with graphite)."], "members": [{"member": "Ir(C2H4)2(acac)", "note": "No temperature can be given in rev-vdW-DF2, r²SCAN+rVV10, optB88-vdW and RPBE. Its outcome depends on steps whose tops weren't found. As the precursor lands, a ligand already lets go of much of its hold on the metal, so its binding includes that, and its first barriers aren't those of the whole molecule. Whether a search finds such a form is partly chance, and can make similar precursors' binding differ by over 2 eV. The precursor's carbon has no sink in the model's main runs, so any that stays shuts the face, and limits the growth by assumption. A lack of deposition by the precursor alone, or a window's upper end, is therefore no sign that it's stable. In the other limit, if its carbon can also become graphite with no barrier, which may be too easy, the precursor alone first goes on depositing at 175 °C in rev-vdW-DF2. Only bare C atoms and chains become graphite, so any other fragments can jam the face, and delay that by over 100 K."}, {"member": "Ir(C2H4)2Cp", "note": "No temperature can be given in rev-vdW-DF2, r²SCAN+rVV10, optB88-vdW and RPBE. The precursor's carbon has no sink in the model's main runs, so any that stays shuts the face, and limits the growth by assumption. A lack of deposition by the precursor alone, or a window's upper end, is therefore no sign that it's stable. Only bare C atoms and chains become graphite, so any other fragments can jam the face, and delay that by over 100 K."}, {"member": "Ir(CH2CHCH2)(CO)3", "note": "No temperature can be given in RPBE. As the precursor lands, a ligand already lets go of much of its hold on the metal, so its binding includes that, and its first barriers aren't those of the whole molecule. Whether a search finds such a form is partly chance, and can make similar precursors' binding differ by over 2 eV. The precursor's carbon has no sink in the model's main runs, so any that stays shuts the face, and limits the growth by assumption. A lack of deposition by the precursor alone, or a window's upper end, is therefore no sign that it's stable. In the other limit, if its carbon can also become graphite with no barrier, which may be too easy, the precursor alone first goes on depositing at 175 °C in rev-vdW-DF2. Only bare C atoms and chains become graphite, so any other fragments can jam the face, and delay that by over 100 K.", "rev-vdW-DF2": 523.0, "r²SCAN+rVV10": 548.0, "optB88-vdW": 473.0}, {"member": "Ir(CH2CHCH2)3", "note": "No temperature can be given in rev-vdW-DF2, r²SCAN+rVV10, optB88-vdW and RPBE. The precursor's carbon has no sink in the model's main runs, so any that stays shuts the face, and limits the growth by assumption. A lack of deposition by the precursor alone, or a window's upper end, is therefore no sign that it's stable. In the other limit, if its carbon can also become graphite with no barrier, which may be too easy, the precursor alone first goes on depositing at 150 °C in rev-vdW-DF2. Only bare C atoms and chains become graphite, so any other fragments can jam the face, and delay that by over 100 K."}, {"member": "Ir(CH2CHCHCH2)Cp", "note": "No temperature can be given in rev-vdW-DF2, r²SCAN+rVV10 and RPBE. With shared crowding, 798 K. The precursor's carbon has no sink in the model's main runs, so any that stays shuts the face, and limits the growth by assumption. A lack of deposition by the precursor alone, or a window's upper end, is therefore no sign that it's stable. In the other limit, if its carbon can also become graphite with no barrier, which may be too easy, the precursor alone first goes on depositing at 225 °C in rev-vdW-DF2. Only bare C atoms and chains become graphite, so any other fragments can jam the face, and delay that by over 100 K.", "optB88-vdW": 698.0}, {"member": "Ir(EtCp)(chd)", "note": "No temperature can be given in rev-vdW-DF2, r²SCAN+rVV10, optB88-vdW and RPBE. The precursor's carbon has no sink in the model's main runs, so any that stays shuts the face, and limits the growth by assumption. A lack of deposition by the precursor alone, or a window's upper end, is therefore no sign that it's stable. In the other limit, if its carbon can also become graphite with no barrier, which may be too easy, the precursor alone first goes on depositing at 300 °C in rev-vdW-DF2. Only bare C atoms and chains become graphite, so any other fragments can jam the face, and delay that by over 100 K."}, {"member": "Ir(EtCp)(cod)", "note": "No temperature can be given in rev-vdW-DF2, r²SCAN+rVV10, optB88-vdW and RPBE. The precursor's carbon has no sink in the model's main runs, so any that stays shuts the face, and limits the growth by assumption. A lack of deposition by the precursor alone, or a window's upper end, is therefore no sign that it's stable. In the other limit, if its carbon can also become graphite with no barrier, which may be too easy, the precursor alone first goes on depositing at 325 °C in rev-vdW-DF2. Only bare C atoms and chains become graphite, so any other fragments can jam the face, and delay that by over 100 K."}, {"member": "Ir(MeCp)(chd)", "note": "No temperature can be given in rev-vdW-DF2, r²SCAN+rVV10 and RPBE. With shared crowding, 898 K. As the precursor lands, a ligand already lets go of much of its hold on the metal, so its binding includes that, and its first barriers aren't those of the whole molecule. Whether a search finds such a form is partly chance, and can make similar precursors' binding differ by over 2 eV. The precursor's carbon has no sink in the model's main runs, so any that stays shuts the face, and limits the growth by assumption. A lack of deposition by the precursor alone, or a window's upper end, is therefore no sign that it's stable. In the other limit, if its carbon can also become graphite with no barrier, which may be too easy, the precursor alone first goes on depositing at 325 °C in rev-vdW-DF2. Only bare C atoms and chains become graphite, so any other fragments can jam the face, and delay that by over 100 K.", "optB88-vdW": 798.0}, {"member": "Ir(MeCp)(cod)", "note": "No temperature can be given in rev-vdW-DF2, r²SCAN+rVV10, optB88-vdW and RPBE. The precursor's carbon has no sink in the model's main runs, so any that stays shuts the face, and limits the growth by assumption. A lack of deposition by the precursor alone, or a window's upper end, is therefore no sign that it's stable. In the other limit, if its carbon can also become graphite with no barrier, which may be too easy, the precursor alone first goes on depositing at 325 °C in rev-vdW-DF2. Only bare C atoms and chains become graphite, so any other fragments can jam the face, and delay that by over 100 K."}, {"member": "Ir(acac)(CO)2", "note": "No temperature can be given in rev-vdW-DF2, r²SCAN+rVV10, optB88-vdW and RPBE. The precursor's carbon has no sink in the model's main runs, so any that stays shuts the face, and limits the growth by assumption. A lack of deposition by the precursor alone, or a window's upper end, is therefore no sign that it's stable. In the other limit, if its carbon can also become graphite with no barrier, which may be too easy, the precursor alone first goes on depositing at 175 °C in rev-vdW-DF2. Only bare C atoms and chains become graphite, so any other fragments can jam the face, and delay that by over 100 K."}, {"member": "Ir(acac)3", "note": "No temperature can be given in rev-vdW-DF2, r²SCAN+rVV10, optB88-vdW and RPBE. The precursor's carbon has no sink in the model's main runs, so any that stays shuts the face, and limits the growth by assumption. A lack of deposition by the precursor alone, or a window's upper end, is therefore no sign that it's stable. Only bare C atoms and chains become graphite, so any other fragments can jam the face, and delay that by over 100 K. Near or below the simulated amounts of C*, DFT's layers rebuild the face or react, so their saturation is unsure, and a real face may go on reacting."}, {"member": "Ir(cod)Cp", "note": "No temperature can be given in rev-vdW-DF2, r²SCAN+rVV10, optB88-vdW and RPBE. The precursor's carbon has no sink in the model's main runs, so any that stays shuts the face, and limits the growth by assumption. A lack of deposition by the precursor alone, or a window's upper end, is therefore no sign that it's stable. In the other limit, if its carbon can also become graphite with no barrier, which may be too easy, the precursor alone first goes on depositing at 300 °C in rev-vdW-DF2. Only bare C atoms and chains become graphite, so any other fragments can jam the face, and delay that by over 100 K."}, {"member": "Ir(hfac)(CO)2", "note": "No temperature can be given in rev-vdW-DF2, r²SCAN+rVV10, optB88-vdW and RPBE. The precursor's carbon has no sink in the model's main runs, so any that stays shuts the face, and limits the growth by assumption. A lack of deposition by the precursor alone, or a window's upper end, is therefore no sign that it's stable. In the other limit, if its carbon can also become graphite with no barrier, which may be too easy, the precursor alone still stops up to 650 °C in rev-vdW-DF2. Other residues, or fragments that don't reach bare C, can still shut the face, so that is no sign of stability either."}, {"member": "IrCp(CO)2", "note": "No temperature can be given in rev-vdW-DF2 and RPBE. With shared crowding, 798 K. As the precursor lands, a ligand already lets go of much of its hold on the metal, so its binding includes that, and its first barriers aren't those of the whole molecule. Whether a search finds such a form is partly chance, and can make similar precursors' binding differ by over 2 eV. The precursor's carbon has no sink in the model's main runs, so any that stays shuts the face, and limits the growth by assumption. A lack of deposition by the precursor alone, or a window's upper end, is therefore no sign that it's stable. Only bare C atoms and chains become graphite, so any other fragments can jam the face, and delay that by over 100 K.", "r²SCAN+rVV10": 848.0, "optB88-vdW": 773.0}, {"member": "IrF6", "note": "None up to 923 K in rev-vdW-DF2, r²SCAN+rVV10, optB88-vdW and RPBE."}], "agreement": {"margin": 25.0, "all methods": {"on_each_member's_sign": {"agree": 2, "disagree": 0}, "on_each_pair's_order": {"agree": 1, "disagree": 0}}, "r²SCAN+rVV10 against optB88-vdW": {"on_each_member's_sign": {"agree": 2, "disagree": 0}, "on_each_pair's_order": {"agree": 1, "disagree": 0}, "mean_absolute_difference_as_percent_of_the_mean_size": 12.0, "mean_absolute_difference_in_changes_between_members_as_percent_of_their_mean_size": 0.0}}}, {"quantity": "the lowest temperature at which one dose of the precursor by itself leaves a C atom a nm² in broken ligands, in K", "methods_and_checks": ["Our own mean-field simulations of thermal ALD on one face of the film, every 25 °C from 50 to 650 °C, with rate constants from plane-wave DFT: rev-vdW-DF2's structures and vibrations, and each functional's single points. Doses are 10 Pa of the precursor for 2 s and 100 Pa of each co-reactant for 10 s. optB88-vdW is close kin to rev-vdW-DF2, and RPBE has no dispersion, which can give a molecule a false barrier to landing. The model has only the film's own surface and buries free carbon only where a quantity says so, so it can miss the decomposition that ends a real window. It assumes that by-products never return, so that an uphill cycle can run, that a dose of Si or B limits itself, and that just one layer of a compound film can react in a cycle, and mixes freely. It also assumes that H and a co-reactant's own species don't crowd the precursor's, though in DFT's layers they do. Many windows rest on that, so a note gives rev-vdW-DF2's value with shared crowding where it differs. Each cycle has its own list of steps, whose choice can change a carbon-bearing precursor's growth hundreds of times, and decide whether there is any. A full layer can jam, since a step's products need their whole size in it, which can give a false lack of growth. Growth can be very sensitive to those sizes: making one residue 7% smaller cut one cycle's a hundredfold, and giving fragments that differ only in H their own sizes, in place of one, moved some onsets by over 200 K, in several functionals alike. Growth counts as the film's where it's near its composition, the precursor doesn't go on depositing with its residues, and no one foreign solid stays favoured, with over one atom a nm² of its foreign elements on the face, through all the doses (in unlimited growth, the precursor's) of the last cycle, or of most of the last ones where they swing. One usually is after some dose, so a real film may be impure. Growth doesn't count as self-limited where a longer dose of the precursor, or of a co-reactant with Al or Zn, was found to raise the deposit steeply, to several layers. All four functionals put every checked deposition from a halide, a carbonyl or RuO4 too far uphill, by about half of its enthalpy's mean size, so a lack of growth, or etching, may be false even where they agree. This model missed our pass mark against published processes (70% of each outcome right, and temperatures within 50 K, better than guessing their median and 75% in order). So did an earlier version, whose cases guided its changes. It ran at its own doses, on flat faces, and is fitted to no case, but wasn't built blind to any. Growth counted, self-limited or not, at any temperature that the paper tried, unless one foreign solid stayed favoured. The figures are rev-vdW-DF2's. Its new cases are too few for a pass. Of 6 processes that grew the metal, it grew it in 3, but all of those are just old cases with one more dose. In 6 that grew an oxide or a nitride, it grew no metal, but nothing else either. For 7 precursors, its temperatures of decomposition were a mean 219 K from the published ones (42% of the absolute temperature; +162 K with its sign), or 120 K (23%; +40 K) if their carbon can become graphite, against 85 K for guessing their median. Many of the published ones are only upper bounds, and one is disputed. On the old cases, which are no test of the changes, it grew the metal in 19 of the 24 that did (RPBE in 4, and rev-vdW-DF2 in 2 if every adsorbate crowds every other), and wrongly in 3 of the 11 that didn't. It was off by 78 K (16%; +58 K) in 18 lowest reported temperatures of growth, against 47 K for guessing, and by 267 K (50%; +255 K) in 8 of decomposition, or 126 K (24%; +37 K) with graphite, against 86 K. Temperatures outside 50 to 650 °C count as those ends, and without graphite 9 of the 15 precursors didn't decompose below 650 °C. Most of the processes that grew the metal burn the ligands of Ru, Rh or Ir, and none confirms the model's growth from a chloride, or of a silicide or an aluminide. The model also missed our pass mark on published processes for Co, Cu, Ni, Pt, W and four nitrides, with no silicide or aluminide among them. They were listed beforehand, but the model was then changed after runs on closely related cycles, and a few weren't calculated. In rev-vdW-DF2 it grew the metal in 13 of 15 that did (7 if every adsorbate crowds every other, and 4 in RPBE), though two of those were only a Cu precursor's own decomposition. The count stayed at 13 until more of nitrogen's steps were added, which made it 14, but that came after these results had been seen, so the gain is no test. It grew the metal in just 2 of 12 more that had been set aside as poorer tests. It grew a conducting nitride in 2 of 10 that did, and only from 450 °C. Of 28 that gave an oxide, another nitride or nothing, it wrongly grew the conductor in 11 (4 with that crowding), and nothing in 14. With O₂ or O₃ as the only co-reactant, all 12 processes of Co, Cu, Ni and W really gave oxides, but it gave the metal in 7. It was off by a mean 122 K (23% of the absolute temperature; +89 K with its sign) in 11 lowest reported temperatures of growth, most of all on the nitrides, against 79 K for guessing their median. In 11 temperatures of decomposition, many only bounds and none on Cu or Ni, it was off by 264 K (51%; +264 K), or 135 K (26%; +84 K) with graphite, against 66 K. Those figures count as 650 °C the 2 that didn't grow below that, and the 7 that didn't decompose (1 with graphite)."], "members": [{"member": "Ir(C2H4)2(acac)", "note": "Perhaps lower in rev-vdW-DF2, r²SCAN+rVV10, optB88-vdW and RPBE. Its outcome depends on steps whose tops weren't found. As the precursor lands, a ligand already lets go of much of its hold on the metal, so its binding includes that, and its first barriers aren't those of the whole molecule. Whether a search finds such a form is partly chance, and can make similar precursors' binding differ by over 2 eV. The precursor's carbon has no sink in the model's main runs, so any that stays shuts the face, and limits the growth by assumption. A lack of deposition by the precursor alone, or a window's upper end, is therefore no sign that it's stable. In the other limit, if its carbon can also become graphite with no barrier, which may be too easy, the precursor alone first goes on depositing at 175 °C in rev-vdW-DF2. Only bare C atoms and chains become graphite, so any other fragments can jam the face, and delay that by over 100 K.", "rev-vdW-DF2": 323.0, "r²SCAN+rVV10": 323.0, "optB88-vdW": 323.0, "RPBE": 323.0}, {"member": "Ir(C2H4)2Cp", "note": "None up to 923 K in RPBE. Perhaps lower in rev-vdW-DF2, r²SCAN+rVV10 and optB88-vdW. The precursor's carbon has no sink in the model's main runs, so any that stays shuts the face, and limits the growth by assumption. A lack of deposition by the precursor alone, or a window's upper end, is therefore no sign that it's stable. Only bare C atoms and chains become graphite, so any other fragments can jam the face, and delay that by over 100 K.", "rev-vdW-DF2": 323.0, "r²SCAN+rVV10": 323.0, "optB88-vdW": 323.0}, {"member": "Ir(CH2CHCH2)(CO)3", "note": "Perhaps lower in rev-vdW-DF2, r²SCAN+rVV10, optB88-vdW and RPBE. As the precursor lands, a ligand already lets go of much of its hold on the metal, so its binding includes that, and its first barriers aren't those of the whole molecule. Whether a search finds such a form is partly chance, and can make similar precursors' binding differ by over 2 eV. The precursor's carbon has no sink in the model's main runs, so any that stays shuts the face, and limits the growth by assumption. A lack of deposition by the precursor alone, or a window's upper end, is therefore no sign that it's stable. In the other limit, if its carbon can also become graphite with no barrier, which may be too easy, the precursor alone first goes on depositing at 175 °C in rev-vdW-DF2. Only bare C atoms and chains become graphite, so any other fragments can jam the face, and delay that by over 100 K.", "rev-vdW-DF2": 323.0, "r²SCAN+rVV10": 323.0, "optB88-vdW": 323.0, "RPBE": 323.0}, {"member": "Ir(CH2CHCH2)3", "note": "Perhaps lower in rev-vdW-DF2, r²SCAN+rVV10 and optB88-vdW. The precursor's carbon has no sink in the model's main runs, so any that stays shuts the face, and limits the growth by assumption. A lack of deposition by the precursor alone, or a window's upper end, is therefore no sign that it's stable. In the other limit, if its carbon can also become graphite with no barrier, which may be too easy, the precursor alone first goes on depositing at 150 °C in rev-vdW-DF2. Only bare C atoms and chains become graphite, so any other fragments can jam the face, and delay that by over 100 K.", "rev-vdW-DF2": 323.0, "r²SCAN+rVV10": 323.0, "optB88-vdW": 323.0, "RPBE": 698.0}, {"member": "Ir(CH2CHCHCH2)Cp", "note": "None up to 923 K in RPBE. Perhaps lower in rev-vdW-DF2, r²SCAN+rVV10 and optB88-vdW. The precursor's carbon has no sink in the model's main runs, so any that stays shuts the face, and limits the growth by assumption. A lack of deposition by the precursor alone, or a window's upper end, is therefore no sign that it's stable. In the other limit, if its carbon can also become graphite with no barrier, which may be too easy, the precursor alone first goes on depositing at 225 °C in rev-vdW-DF2. Only bare C atoms and chains become graphite, so any other fragments can jam the face, and delay that by over 100 K.", "rev-vdW-DF2": 323.0, "r²SCAN+rVV10": 323.0, "optB88-vdW": 323.0}, {"member": "Ir(EtCp)(chd)", "note": "None up to 923 K in RPBE. Perhaps lower in rev-vdW-DF2, r²SCAN+rVV10 and optB88-vdW. The precursor's carbon has no sink in the model's main runs, so any that stays shuts the face, and limits the growth by assumption. A lack of deposition by the precursor alone, or a window's upper end, is therefore no sign that it's stable. In the other limit, if its carbon can also become graphite with no barrier, which may be too easy, the precursor alone first goes on depositing at 300 °C in rev-vdW-DF2. Only bare C atoms and chains become graphite, so any other fragments can jam the face, and delay that by over 100 K.", "rev-vdW-DF2": 323.0, "r²SCAN+rVV10": 323.0, "optB88-vdW": 323.0}, {"member": "Ir(EtCp)(cod)", "note": "None up to 923 K in RPBE. Perhaps lower in rev-vdW-DF2, r²SCAN+rVV10 and optB88-vdW. The precursor's carbon has no sink in the model's main runs, so any that stays shuts the face, and limits the growth by assumption. A lack of deposition by the precursor alone, or a window's upper end, is therefore no sign that it's stable. In the other limit, if its carbon can also become graphite with no barrier, which may be too easy, the precursor alone first goes on depositing at 325 °C in rev-vdW-DF2. Only bare C atoms and chains become graphite, so any other fragments can jam the face, and delay that by over 100 K.", "rev-vdW-DF2": 323.0, "r²SCAN+rVV10": 323.0, "optB88-vdW": 323.0}, {"member": "Ir(MeCp)(chd)", "note": "Perhaps lower in rev-vdW-DF2, r²SCAN+rVV10, optB88-vdW and RPBE. As the precursor lands, a ligand already lets go of much of its hold on the metal, so its binding includes that, and its first barriers aren't those of the whole molecule. Whether a search finds such a form is partly chance, and can make similar precursors' binding differ by over 2 eV. The precursor's carbon has no sink in the model's main runs, so any that stays shuts the face, and limits the growth by assumption. A lack of deposition by the precursor alone, or a window's upper end, is therefore no sign that it's stable. In the other limit, if its carbon can also become graphite with no barrier, which may be too easy, the precursor alone first goes on depositing at 325 °C in rev-vdW-DF2. Only bare C atoms and chains become graphite, so any other fragments can jam the face, and delay that by over 100 K.", "rev-vdW-DF2": 323.0, "r²SCAN+rVV10": 323.0, "optB88-vdW": 323.0, "RPBE": 323.0}, {"member": "Ir(MeCp)(cod)", "note": "None up to 923 K in RPBE. Perhaps lower in rev-vdW-DF2, r²SCAN+rVV10 and optB88-vdW. The precursor's carbon has no sink in the model's main runs, so any that stays shuts the face, and limits the growth by assumption. A lack of deposition by the precursor alone, or a window's upper end, is therefore no sign that it's stable. In the other limit, if its carbon can also become graphite with no barrier, which may be too easy, the precursor alone first goes on depositing at 325 °C in rev-vdW-DF2. Only bare C atoms and chains become graphite, so any other fragments can jam the face, and delay that by over 100 K.", "rev-vdW-DF2": 323.0, "r²SCAN+rVV10": 323.0, "optB88-vdW": 323.0}, {"member": "Ir(acac)(CO)2", "note": "Perhaps lower in rev-vdW-DF2, r²SCAN+rVV10, optB88-vdW and RPBE. The precursor's carbon has no sink in the model's main runs, so any that stays shuts the face, and limits the growth by assumption. A lack of deposition by the precursor alone, or a window's upper end, is therefore no sign that it's stable. In the other limit, if its carbon can also become graphite with no barrier, which may be too easy, the precursor alone first goes on depositing at 175 °C in rev-vdW-DF2. Only bare C atoms and chains become graphite, so any other fragments can jam the face, and delay that by over 100 K.", "rev-vdW-DF2": 323.0, "r²SCAN+rVV10": 323.0, "optB88-vdW": 323.0, "RPBE": 323.0}, {"member": "Ir(acac)3", "note": "None up to 923 K in RPBE. Perhaps lower in rev-vdW-DF2, r²SCAN+rVV10 and optB88-vdW. The precursor's carbon has no sink in the model's main runs, so any that stays shuts the face, and limits the growth by assumption. A lack of deposition by the precursor alone, or a window's upper end, is therefore no sign that it's stable. Only bare C atoms and chains become graphite, so any other fragments can jam the face, and delay that by over 100 K. Near or below the simulated amounts of C*, DFT's layers rebuild the face or react, so their saturation is unsure, and a real face may go on reacting.", "rev-vdW-DF2": 323.0, "r²SCAN+rVV10": 323.0, "optB88-vdW": 323.0}, {"member": "Ir(cod)Cp", "note": "Perhaps lower in rev-vdW-DF2, r²SCAN+rVV10 and optB88-vdW. The precursor's carbon has no sink in the model's main runs, so any that stays shuts the face, and limits the growth by assumption. A lack of deposition by the precursor alone, or a window's upper end, is therefore no sign that it's stable. In the other limit, if its carbon can also become graphite with no barrier, which may be too easy, the precursor alone first goes on depositing at 300 °C in rev-vdW-DF2. Only bare C atoms and chains become graphite, so any other fragments can jam the face, and delay that by over 100 K.", "rev-vdW-DF2": 323.0, "r²SCAN+rVV10": 323.0, "optB88-vdW": 323.0, "RPBE": 773.0}, {"member": "Ir(hfac)(CO)2", "note": "Perhaps lower in rev-vdW-DF2, r²SCAN+rVV10, optB88-vdW and RPBE. The precursor's carbon has no sink in the model's main runs, so any that stays shuts the face, and limits the growth by assumption. A lack of deposition by the precursor alone, or a window's upper end, is therefore no sign that it's stable. In the other limit, if its carbon can also become graphite with no barrier, which may be too easy, the precursor alone still stops up to 650 °C in rev-vdW-DF2. Other residues, or fragments that don't reach bare C, can still shut the face, so that is no sign of stability either.", "rev-vdW-DF2": 323.0, "r²SCAN+rVV10": 323.0, "optB88-vdW": 323.0, "RPBE": 323.0}, {"member": "IrCp(CO)2", "note": "Perhaps lower in rev-vdW-DF2, r²SCAN+rVV10 and optB88-vdW. As the precursor lands, a ligand already lets go of much of its hold on the metal, so its binding includes that, and its first barriers aren't those of the whole molecule. Whether a search finds such a form is partly chance, and can make similar precursors' binding differ by over 2 eV. The precursor's carbon has no sink in the model's main runs, so any that stays shuts the face, and limits the growth by assumption. A lack of deposition by the precursor alone, or a window's upper end, is therefore no sign that it's stable. Only bare C atoms and chains become graphite, so any other fragments can jam the face, and delay that by over 100 K.", "rev-vdW-DF2": 323.0, "r²SCAN+rVV10": 323.0, "optB88-vdW": 323.0, "RPBE": 623.0}], "agreement": {"margin": 25.0, "all methods but RPBE": {"on_each_member's_sign": {"agree": 14, "disagree": 0}, "on_each_pair's_order": {"agree": 0, "disagree": 0, "too_close_to_tell": 91}}, "all methods": {"on_each_member's_sign": {"agree": 14, "disagree": 0}, "on_each_pair's_order": {"agree": 0, "disagree": 0, "too_close_to_tell": 91}}, "r²SCAN+rVV10 against rev-vdW-DF2": {"on_each_member's_sign": {"agree": 14, "disagree": 0}, "on_each_pair's_order": {"agree": 0, "disagree": 0, "too_close_to_tell": 91}, "mean_difference": 0.0, "mean_absolute_difference_as_percent_of_the_mean_size": 0.0, "mean_absolute_difference_in_changes_between_members_as_percent_of_their_mean_size": null}, "optB88-vdW against rev-vdW-DF2": {"on_each_member's_sign": {"agree": 14, "disagree": 0}, "on_each_pair's_order": {"agree": 0, "disagree": 0, "too_close_to_tell": 91}, "mean_difference": 0.0, "mean_absolute_difference_as_percent_of_the_mean_size": 0.0, "mean_absolute_difference_in_changes_between_members_as_percent_of_their_mean_size": null}, "RPBE against rev-vdW-DF2": {"on_each_member's_sign": {"agree": 8, "disagree": 0}, "on_each_pair's_order": {"agree": 0, "disagree": 0, "too_close_to_tell": 28}, "mean_difference": 141.0, "mean_absolute_difference_as_percent_of_the_mean_size": 43.5, "mean_absolute_difference_in_changes_between_members_as_percent_of_their_mean_size": null}}}, {"quantity": "the lowest temperature at which the precursor by itself goes on depositing if its carbon can also become graphite with no barrier, in K", "methods_and_checks": ["Our own mean-field simulations of thermal ALD on one face of the film, every 25 °C from 50 to 650 °C, with rate constants from plane-wave DFT: rev-vdW-DF2's structures and vibrations, and each functional's single points. Doses are 10 Pa of the precursor for 2 s and 100 Pa of each co-reactant for 10 s. optB88-vdW is close kin to rev-vdW-DF2, and RPBE has no dispersion, which can give a molecule a false barrier to landing. The model has only the film's own surface and buries free carbon only where a quantity says so, so it can miss the decomposition that ends a real window. It assumes that by-products never return, so that an uphill cycle can run, that a dose of Si or B limits itself, and that just one layer of a compound film can react in a cycle, and mixes freely. It also assumes that H and a co-reactant's own species don't crowd the precursor's, though in DFT's layers they do. Many windows rest on that, so a note gives rev-vdW-DF2's value with shared crowding where it differs. Each cycle has its own list of steps, whose choice can change a carbon-bearing precursor's growth hundreds of times, and decide whether there is any. A full layer can jam, since a step's products need their whole size in it, which can give a false lack of growth. Growth can be very sensitive to those sizes: making one residue 7% smaller cut one cycle's a hundredfold, and giving fragments that differ only in H their own sizes, in place of one, moved some onsets by over 200 K, in several functionals alike. Growth counts as the film's where it's near its composition, the precursor doesn't go on depositing with its residues, and no one foreign solid stays favoured, with over one atom a nm² of its foreign elements on the face, through all the doses (in unlimited growth, the precursor's) of the last cycle, or of most of the last ones where they swing. One usually is after some dose, so a real film may be impure. Growth doesn't count as self-limited where a longer dose of the precursor, or of a co-reactant with Al or Zn, was found to raise the deposit steeply, to several layers. All four functionals put every checked deposition from a halide, a carbonyl or RuO4 too far uphill, by about half of its enthalpy's mean size, so a lack of growth, or etching, may be false even where they agree. This model missed our pass mark against published processes (70% of each outcome right, and temperatures within 50 K, better than guessing their median and 75% in order). So did an earlier version, whose cases guided its changes. It ran at its own doses, on flat faces, and is fitted to no case, but wasn't built blind to any. Growth counted, self-limited or not, at any temperature that the paper tried, unless one foreign solid stayed favoured. The figures are rev-vdW-DF2's. Its new cases are too few for a pass. Of 6 processes that grew the metal, it grew it in 3, but all of those are just old cases with one more dose. In 6 that grew an oxide or a nitride, it grew no metal, but nothing else either. For 7 precursors, its temperatures of decomposition were a mean 219 K from the published ones (42% of the absolute temperature; +162 K with its sign), or 120 K (23%; +40 K) if their carbon can become graphite, against 85 K for guessing their median. Many of the published ones are only upper bounds, and one is disputed. On the old cases, which are no test of the changes, it grew the metal in 19 of the 24 that did (RPBE in 4, and rev-vdW-DF2 in 2 if every adsorbate crowds every other), and wrongly in 3 of the 11 that didn't. It was off by 78 K (16%; +58 K) in 18 lowest reported temperatures of growth, against 47 K for guessing, and by 267 K (50%; +255 K) in 8 of decomposition, or 126 K (24%; +37 K) with graphite, against 86 K. Temperatures outside 50 to 650 °C count as those ends, and without graphite 9 of the 15 precursors didn't decompose below 650 °C. Most of the processes that grew the metal burn the ligands of Ru, Rh or Ir, and none confirms the model's growth from a chloride, or of a silicide or an aluminide. The model also missed our pass mark on published processes for Co, Cu, Ni, Pt, W and four nitrides, with no silicide or aluminide among them. They were listed beforehand, but the model was then changed after runs on closely related cycles, and a few weren't calculated. In rev-vdW-DF2 it grew the metal in 13 of 15 that did (7 if every adsorbate crowds every other, and 4 in RPBE), though two of those were only a Cu precursor's own decomposition. The count stayed at 13 until more of nitrogen's steps were added, which made it 14, but that came after these results had been seen, so the gain is no test. It grew the metal in just 2 of 12 more that had been set aside as poorer tests. It grew a conducting nitride in 2 of 10 that did, and only from 450 °C. Of 28 that gave an oxide, another nitride or nothing, it wrongly grew the conductor in 11 (4 with that crowding), and nothing in 14. With O₂ or O₃ as the only co-reactant, all 12 processes of Co, Cu, Ni and W really gave oxides, but it gave the metal in 7. It was off by a mean 122 K (23% of the absolute temperature; +89 K with its sign) in 11 lowest reported temperatures of growth, most of all on the nitrides, against 79 K for guessing their median. In 11 temperatures of decomposition, many only bounds and none on Cu or Ni, it was off by 264 K (51%; +264 K), or 135 K (26%; +84 K) with graphite, against 66 K. Those figures count as 650 °C the 2 that didn't grow below that, and the 7 that didn't decompose (1 with graphite)."], "members": [{"member": "Ir(C2H4)2(acac)", "note": "No temperature can be given in RPBE. With shared crowding, 473 K. Its outcome depends on steps whose tops weren't found. As the precursor lands, a ligand already lets go of much of its hold on the metal, so its binding includes that, and its first barriers aren't those of the whole molecule. Whether a search finds such a form is partly chance, and can make similar precursors' binding differ by over 2 eV. The precursor's carbon has no sink in the model's main runs, so any that stays shuts the face, and limits the growth by assumption. A lack of deposition by the precursor alone, or a window's upper end, is therefore no sign that it's stable. In the other limit, if its carbon can also become graphite with no barrier, which may be too easy, the precursor alone first goes on depositing at 175 °C in rev-vdW-DF2. Only bare C atoms and chains become graphite, so any other fragments can jam the face, and delay that by over 100 K.", "rev-vdW-DF2": 448.0, "r²SCAN+rVV10": 448.0, "optB88-vdW": 448.0}, {"member": "Ir(C2H4)2Cp", "note": "No temperature can be given in RPBE. With shared crowding, 573 K. The precursor's carbon has no sink in the model's main runs, so any that stays shuts the face, and limits the growth by assumption. A lack of deposition by the precursor alone, or a window's upper end, is therefore no sign that it's stable. Only bare C atoms and chains become graphite, so any other fragments can jam the face, and delay that by over 100 K.", "rev-vdW-DF2": 523.0, "r²SCAN+rVV10": 573.0, "optB88-vdW": 523.0}, {"member": "Ir(CH2CHCH2)(CO)3", "note": "With shared crowding, 498 K. As the precursor lands, a ligand already lets go of much of its hold on the metal, so its binding includes that, and its first barriers aren't those of the whole molecule. Whether a search finds such a form is partly chance, and can make similar precursors' binding differ by over 2 eV. The precursor's carbon has no sink in the model's main runs, so any that stays shuts the face, and limits the growth by assumption. A lack of deposition by the precursor alone, or a window's upper end, is therefore no sign that it's stable. In the other limit, if its carbon can also become graphite with no barrier, which may be too easy, the precursor alone first goes on depositing at 175 °C in rev-vdW-DF2. Only bare C atoms and chains become graphite, so any other fragments can jam the face, and delay that by over 100 K.", "rev-vdW-DF2": 448.0, "r²SCAN+rVV10": 448.0, "optB88-vdW": 448.0, "RPBE": 423.0}, {"member": "Ir(CH2CHCH2)3", "note": "No temperature can be given in RPBE. With shared crowding, 473 K. The precursor's carbon has no sink in the model's main runs, so any that stays shuts the face, and limits the growth by assumption. A lack of deposition by the precursor alone, or a window's upper end, is therefore no sign that it's stable. In the other limit, if its carbon can also become graphite with no barrier, which may be too easy, the precursor alone first goes on depositing at 150 °C in rev-vdW-DF2. Only bare C atoms and chains become graphite, so any other fragments can jam the face, and delay that by over 100 K.", "rev-vdW-DF2": 423.0, "r²SCAN+rVV10": 448.0, "optB88-vdW": 423.0}, {"member": "Ir(CH2CHCHCH2)Cp", "note": "No temperature can be given in RPBE. With shared crowding, 523 K. The precursor's carbon has no sink in the model's main runs, so any that stays shuts the face, and limits the growth by assumption. A lack of deposition by the precursor alone, or a window's upper end, is therefore no sign that it's stable. In the other limit, if its carbon can also become graphite with no barrier, which may be too easy, the precursor alone first goes on depositing at 225 °C in rev-vdW-DF2. Only bare C atoms and chains become graphite, so any other fragments can jam the face, and delay that by over 100 K.", "rev-vdW-DF2": 498.0, "optB88-vdW": 523.0}, {"member": "Ir(EtCp)(chd)", "note": "No temperature can be given in RPBE. The precursor's carbon has no sink in the model's main runs, so any that stays shuts the face, and limits the growth by assumption. A lack of deposition by the precursor alone, or a window's upper end, is therefore no sign that it's stable. In the other limit, if its carbon can also become graphite with no barrier, which may be too easy, the precursor alone first goes on depositing at 300 °C in rev-vdW-DF2. Only bare C atoms and chains become graphite, so any other fragments can jam the face, and delay that by over 100 K.", "rev-vdW-DF2": 573.0, "r²SCAN+rVV10": 623.0, "optB88-vdW": 573.0}, {"member": "Ir(EtCp)(cod)", "note": "No temperature can be given in RPBE. With shared crowding, 573 K. The precursor's carbon has no sink in the model's main runs, so any that stays shuts the face, and limits the growth by assumption. A lack of deposition by the precursor alone, or a window's upper end, is therefore no sign that it's stable. In the other limit, if its carbon can also become graphite with no barrier, which may be too easy, the precursor alone first goes on depositing at 325 °C in rev-vdW-DF2. Only bare C atoms and chains become graphite, so any other fragments can jam the face, and delay that by over 100 K.", "r²SCAN+rVV10": 623.0}, {"member": "Ir(MeCp)(chd)", "note": "With shared crowding, 573 K. As the precursor lands, a ligand already lets go of much of its hold on the metal, so its binding includes that, and its first barriers aren't those of the whole molecule. Whether a search finds such a form is partly chance, and can make similar precursors' binding differ by over 2 eV. The precursor's carbon has no sink in the model's main runs, so any that stays shuts the face, and limits the growth by assumption. A lack of deposition by the precursor alone, or a window's upper end, is therefore no sign that it's stable. In the other limit, if its carbon can also become graphite with no barrier, which may be too easy, the precursor alone first goes on depositing at 325 °C in rev-vdW-DF2. Only bare C atoms and chains become graphite, so any other fragments can jam the face, and delay that by over 100 K.", "optB88-vdW": 573.0, "RPBE": 548.0}, {"member": "Ir(MeCp)(cod)", "note": "No temperature can be given in RPBE. The precursor's carbon has no sink in the model's main runs, so any that stays shuts the face, and limits the growth by assumption. A lack of deposition by the precursor alone, or a window's upper end, is therefore no sign that it's stable. In the other limit, if its carbon can also become graphite with no barrier, which may be too easy, the precursor alone first goes on depositing at 325 °C in rev-vdW-DF2. Only bare C atoms and chains become graphite, so any other fragments can jam the face, and delay that by over 100 K.", "r²SCAN+rVV10": 623.0}, {"member": "Ir(acac)(CO)2", "note": "With shared crowding, 473 K. The precursor's carbon has no sink in the model's main runs, so any that stays shuts the face, and limits the growth by assumption. A lack of deposition by the precursor alone, or a window's upper end, is therefore no sign that it's stable. In the other limit, if its carbon can also become graphite with no barrier, which may be too easy, the precursor alone first goes on depositing at 175 °C in rev-vdW-DF2. Only bare C atoms and chains become graphite, so any other fragments can jam the face, and delay that by over 100 K.", "rev-vdW-DF2": 448.0, "r²SCAN+rVV10": 448.0, "optB88-vdW": 473.0, "RPBE": 448.0}, {"member": "Ir(acac)3", "note": "No temperature can be given in RPBE. With shared crowding, 498 K. The precursor's carbon has no sink in the model's main runs, so any that stays shuts the face, and limits the growth by assumption. A lack of deposition by the precursor alone, or a window's upper end, is therefore no sign that it's stable. Only bare C atoms and chains become graphite, so any other fragments can jam the face, and delay that by over 100 K. Near or below the simulated amounts of C*, DFT's layers rebuild the face or react, so their saturation is unsure, and a real face may go on reacting.", "rev-vdW-DF2": 523.0, "r²SCAN+rVV10": 548.0, "optB88-vdW": 523.0}, {"member": "Ir(cod)Cp", "note": "No temperature can be given in RPBE. The precursor's carbon has no sink in the model's main runs, so any that stays shuts the face, and limits the growth by assumption. A lack of deposition by the precursor alone, or a window's upper end, is therefore no sign that it's stable. In the other limit, if its carbon can also become graphite with no barrier, which may be too easy, the precursor alone first goes on depositing at 300 °C in rev-vdW-DF2. Only bare C atoms and chains become graphite, so any other fragments can jam the face, and delay that by over 100 K.", "rev-vdW-DF2": 573.0, "r²SCAN+rVV10": 573.0}, {"member": "Ir(hfac)(CO)2", "note": "No temperature can be given in rev-vdW-DF2, r²SCAN+rVV10, optB88-vdW and RPBE. The precursor's carbon has no sink in the model's main runs, so any that stays shuts the face, and limits the growth by assumption. A lack of deposition by the precursor alone, or a window's upper end, is therefore no sign that it's stable. In the other limit, if its carbon can also become graphite with no barrier, which may be too easy, the precursor alone still stops up to 650 °C in rev-vdW-DF2. Other residues, or fragments that don't reach bare C, can still shut the face, so that is no sign of stability either."}, {"member": "IrCp(CO)2", "note": "With shared crowding, 573 K. As the precursor lands, a ligand already lets go of much of its hold on the metal, so its binding includes that, and its first barriers aren't those of the whole molecule. Whether a search finds such a form is partly chance, and can make similar precursors' binding differ by over 2 eV. The precursor's carbon has no sink in the model's main runs, so any that stays shuts the face, and limits the growth by assumption. A lack of deposition by the precursor alone, or a window's upper end, is therefore no sign that it's stable. Only bare C atoms and chains become graphite, so any other fragments can jam the face, and delay that by over 100 K.", "rev-vdW-DF2": 523.0, "r²SCAN+rVV10": 523.0, "optB88-vdW": 623.0}]}, {"quantity": "the width of the film's window of self-limited growth up to 400 °C, in K (25 for each temperature in it)", "methods_and_checks": ["Our own mean-field simulations of thermal ALD on one face of the film, every 25 °C from 50 to 650 °C, with rate constants from plane-wave DFT: rev-vdW-DF2's structures and vibrations, and each functional's single points. Doses are 10 Pa of the precursor for 2 s and 100 Pa of each co-reactant for 10 s. optB88-vdW is close kin to rev-vdW-DF2, and RPBE has no dispersion, which can give a molecule a false barrier to landing. The model has only the film's own surface and buries free carbon only where a quantity says so, so it can miss the decomposition that ends a real window. It assumes that by-products never return, so that an uphill cycle can run, that a dose of Si or B limits itself, and that just one layer of a compound film can react in a cycle, and mixes freely. It also assumes that H and a co-reactant's own species don't crowd the precursor's, though in DFT's layers they do. Many windows rest on that, so a note gives rev-vdW-DF2's value with shared crowding where it differs. Each cycle has its own list of steps, whose choice can change a carbon-bearing precursor's growth hundreds of times, and decide whether there is any. A full layer can jam, since a step's products need their whole size in it, which can give a false lack of growth. Growth can be very sensitive to those sizes: making one residue 7% smaller cut one cycle's a hundredfold, and giving fragments that differ only in H their own sizes, in place of one, moved some onsets by over 200 K, in several functionals alike. Growth counts as the film's where it's near its composition, the precursor doesn't go on depositing with its residues, and no one foreign solid stays favoured, with over one atom a nm² of its foreign elements on the face, through all the doses (in unlimited growth, the precursor's) of the last cycle, or of most of the last ones where they swing. One usually is after some dose, so a real film may be impure. Growth doesn't count as self-limited where a longer dose of the precursor, or of a co-reactant with Al or Zn, was found to raise the deposit steeply, to several layers. All four functionals put every checked deposition from a halide, a carbonyl or RuO4 too far uphill, by about half of its enthalpy's mean size, so a lack of growth, or etching, may be false even where they agree. This model missed our pass mark against published processes (70% of each outcome right, and temperatures within 50 K, better than guessing their median and 75% in order). So did an earlier version, whose cases guided its changes. It ran at its own doses, on flat faces, and is fitted to no case, but wasn't built blind to any. Growth counted, self-limited or not, at any temperature that the paper tried, unless one foreign solid stayed favoured. The figures are rev-vdW-DF2's. Its new cases are too few for a pass. Of 6 processes that grew the metal, it grew it in 3, but all of those are just old cases with one more dose. In 6 that grew an oxide or a nitride, it grew no metal, but nothing else either. For 7 precursors, its temperatures of decomposition were a mean 219 K from the published ones (42% of the absolute temperature; +162 K with its sign), or 120 K (23%; +40 K) if their carbon can become graphite, against 85 K for guessing their median. Many of the published ones are only upper bounds, and one is disputed. On the old cases, which are no test of the changes, it grew the metal in 19 of the 24 that did (RPBE in 4, and rev-vdW-DF2 in 2 if every adsorbate crowds every other), and wrongly in 3 of the 11 that didn't. It was off by 78 K (16%; +58 K) in 18 lowest reported temperatures of growth, against 47 K for guessing, and by 267 K (50%; +255 K) in 8 of decomposition, or 126 K (24%; +37 K) with graphite, against 86 K. Temperatures outside 50 to 650 °C count as those ends, and without graphite 9 of the 15 precursors didn't decompose below 650 °C. Most of the processes that grew the metal burn the ligands of Ru, Rh or Ir, and none confirms the model's growth from a chloride, or of a silicide or an aluminide. The model also missed our pass mark on published processes for Co, Cu, Ni, Pt, W and four nitrides, with no silicide or aluminide among them. They were listed beforehand, but the model was then changed after runs on closely related cycles, and a few weren't calculated. In rev-vdW-DF2 it grew the metal in 13 of 15 that did (7 if every adsorbate crowds every other, and 4 in RPBE), though two of those were only a Cu precursor's own decomposition. The count stayed at 13 until more of nitrogen's steps were added, which made it 14, but that came after these results had been seen, so the gain is no test. It grew the metal in just 2 of 12 more that had been set aside as poorer tests. It grew a conducting nitride in 2 of 10 that did, and only from 450 °C. Of 28 that gave an oxide, another nitride or nothing, it wrongly grew the conductor in 11 (4 with that crowding), and nothing in 14. With O₂ or O₃ as the only co-reactant, all 12 processes of Co, Cu, Ni and W really gave oxides, but it gave the metal in 7. It was off by a mean 122 K (23% of the absolute temperature; +89 K with its sign) in 11 lowest reported temperatures of growth, most of all on the nitrides, against 79 K for guessing their median. In 11 temperatures of decomposition, many only bounds and none on Cu or Ni, it was off by 264 K (51%; +264 K), or 135 K (26%; +84 K) with graphite, against 66 K. Those figures count as 650 °C the 2 that didn't grow below that, and the 7 that didn't decompose (1 with graphite)."], "members": [{"member": "Ir(C2H4)2(acac)", "note": "With shared crowding, 100 K. The precursor's own deposition leaves 0 K of rev-vdW-DF2's window if its carbon can also become graphite with no barrier. At 300 °C rev-vdW-DF2 favours solid C after Ir(C2H4)2(acac), by 1.10 eV an atom. The model keeps such atoms on top, for another dose to remove, so a real film may be less pure, or that solid. Its outcome depends on steps whose tops weren't found. As the precursor lands, a ligand already lets go of much of its hold on the metal, so its binding includes that, and its first barriers aren't those of the whole molecule. Whether a search finds such a form is partly chance, and can make similar precursors' binding differ by over 2 eV. The precursor's carbon has no sink in the model's main runs, so any that stays shuts the face, and limits the growth by assumption. A lack of deposition by the precursor alone, or a window's upper end, is therefore no sign that it's stable. In the other limit, if its carbon can also become graphite with no barrier, which may be too easy, the precursor alone first goes on depositing at 175 °C in rev-vdW-DF2. Only bare C atoms and chains become graphite, so any other fragments can jam the face, and delay that by over 100 K.", "r²SCAN+rVV10": 225.0, "optB88-vdW": 225.0, "RPBE": 0.0}, {"member": "Ir(C2H4)2Cp", "note": "With shared crowding, 75 K. The precursor's own deposition leaves 0 K of rev-vdW-DF2's window if its carbon can also become graphite with no barrier. At 350 °C rev-vdW-DF2 favours solid C after Ir(C2H4)2Cp, by 1.08 eV an atom. The model keeps such atoms on top, for another dose to remove, so a real film may be less pure, or that solid. The precursor's carbon has no sink in the model's main runs, so any that stays shuts the face, and limits the growth by assumption. A lack of deposition by the precursor alone, or a window's upper end, is therefore no sign that it's stable. Only bare C atoms and chains become graphite, so any other fragments can jam the face, and delay that by over 100 K.", "rev-vdW-DF2": 150.0, "r²SCAN+rVV10": 175.0, "optB88-vdW": 200.0, "RPBE": 0.0}, {"member": "Ir(CH2CHCH2)(CO)3", "note": "With shared crowding, 0 K. The precursor's own deposition leaves 25 K of rev-vdW-DF2's window if its carbon can also become graphite with no barrier. At 225 °C rev-vdW-DF2 favours solid C after Ir(CH2CHCH2)(CO)3, by 1.42 eV an atom. The model keeps such atoms on top, for another dose to remove, so a real film may be less pure, or that solid. As the precursor lands, a ligand already lets go of much of its hold on the metal, so its binding includes that, and its first barriers aren't those of the whole molecule. Whether a search finds such a form is partly chance, and can make similar precursors' binding differ by over 2 eV. The precursor's carbon has no sink in the model's main runs, so any that stays shuts the face, and limits the growth by assumption. A lack of deposition by the precursor alone, or a window's upper end, is therefore no sign that it's stable. In the other limit, if its carbon can also become graphite with no barrier, which may be too easy, the precursor alone first goes on depositing at 175 °C in rev-vdW-DF2. Only bare C atoms and chains become graphite, so any other fragments can jam the face, and delay that by over 100 K.", "optB88-vdW": 0.0, "RPBE": 50.0}, {"member": "Ir(CH2CHCH2)3", "note": "With shared crowding, 100 K. The precursor's own deposition leaves 0 K of rev-vdW-DF2's window if its carbon can also become graphite with no barrier. At 350 °C rev-vdW-DF2 favours solid C after Ir(CH2CHCH2)3, by 1.06 eV an atom. The model keeps such atoms on top, for another dose to remove, so a real film may be less pure, or that solid. The precursor's carbon has no sink in the model's main runs, so any that stays shuts the face, and limits the growth by assumption. A lack of deposition by the precursor alone, or a window's upper end, is therefore no sign that it's stable. In the other limit, if its carbon can also become graphite with no barrier, which may be too easy, the precursor alone first goes on depositing at 150 °C in rev-vdW-DF2. Only bare C atoms and chains become graphite, so any other fragments can jam the face, and delay that by over 100 K.", "rev-vdW-DF2": 150.0, "r²SCAN+rVV10": 225.0, "RPBE": 0.0}, {"member": "Ir(CH2CHCHCH2)Cp", "note": "With shared crowding, 50 K. The precursor's own deposition leaves 0 K of rev-vdW-DF2's window if its carbon can also become graphite with no barrier. At 350 °C rev-vdW-DF2 favours solid C after Ir(CH2CHCHCH2)Cp, by 1.14 eV an atom. The model keeps such atoms on top, for another dose to remove, so a real film may be less pure, or that solid. The precursor's carbon has no sink in the model's main runs, so any that stays shuts the face, and limits the growth by assumption. A lack of deposition by the precursor alone, or a window's upper end, is therefore no sign that it's stable. In the other limit, if its carbon can also become graphite with no barrier, which may be too easy, the precursor alone first goes on depositing at 225 °C in rev-vdW-DF2. Only bare C atoms and chains become graphite, so any other fragments can jam the face, and delay that by over 100 K. Such swings need the model's uniform layer, and may not be real.", "rev-vdW-DF2": 150.0, "r²SCAN+rVV10": 175.0, "optB88-vdW": 175.0, "RPBE": 0.0}, {"member": "Ir(EtCp)(chd)", "note": "With shared crowding, 25 K. The precursor's own deposition leaves 25 K of rev-vdW-DF2's window if its carbon can also become graphite with no barrier. At 350 °C rev-vdW-DF2 favours solid C after Ir(EtCp)(chd), by 0.88 eV an atom. The model keeps such atoms on top, for another dose to remove, so a real film may be less pure, or that solid. The precursor's carbon has no sink in the model's main runs, so any that stays shuts the face, and limits the growth by assumption. A lack of deposition by the precursor alone, or a window's upper end, is therefore no sign that it's stable. In the other limit, if its carbon can also become graphite with no barrier, which may be too easy, the precursor alone first goes on depositing at 300 °C in rev-vdW-DF2. Only bare C atoms and chains become graphite, so any other fragments can jam the face, and delay that by over 100 K.", "rev-vdW-DF2": 150.0, "r²SCAN+rVV10": 100.0, "optB88-vdW": 175.0, "RPBE": 0.0}, {"member": "Ir(EtCp)(cod)", "note": "With shared crowding, 25 K. The precursor's own deposition leaves 25 K of rev-vdW-DF2's window if its carbon can also become graphite with no barrier. At 350 °C rev-vdW-DF2 favours solid C after Ir(EtCp)(cod), by 0.97 eV an atom. The model keeps such atoms on top, for another dose to remove, so a real film may be less pure, or that solid. The precursor's carbon has no sink in the model's main runs, so any that stays shuts the face, and limits the growth by assumption. A lack of deposition by the precursor alone, or a window's upper end, is therefore no sign that it's stable. In the other limit, if its carbon can also become graphite with no barrier, which may be too easy, the precursor alone first goes on depositing at 325 °C in rev-vdW-DF2. Only bare C atoms and chains become graphite, so any other fragments can jam the face, and delay that by over 100 K.", "rev-vdW-DF2": 125.0, "r²SCAN+rVV10": 125.0, "optB88-vdW": 150.0, "RPBE": 0.0}, {"member": "Ir(MeCp)(chd)", "note": "With shared crowding, 50 K. The precursor's own deposition leaves 75 K of rev-vdW-DF2's window if its carbon can also become graphite with no barrier. At 325 °C rev-vdW-DF2 favours solid C after Ir(MeCp)(chd), by 0.98 eV an atom. The model keeps such atoms on top, for another dose to remove, so a real film may be less pure, or that solid. As the precursor lands, a ligand already lets go of much of its hold on the metal, so its binding includes that, and its first barriers aren't those of the whole molecule. Whether a search finds such a form is partly chance, and can make similar precursors' binding differ by over 2 eV. The precursor's carbon has no sink in the model's main runs, so any that stays shuts the face, and limits the growth by assumption. A lack of deposition by the precursor alone, or a window's upper end, is therefore no sign that it's stable. In the other limit, if its carbon can also become graphite with no barrier, which may be too easy, the precursor alone first goes on depositing at 325 °C in rev-vdW-DF2. Only bare C atoms and chains become graphite, so any other fragments can jam the face, and delay that by over 100 K.", "rev-vdW-DF2": 175.0, "r²SCAN+rVV10": 150.0, "optB88-vdW": 175.0, "RPBE": 0.0}, {"member": "Ir(MeCp)(cod)", "note": "With shared crowding, 75 K. The precursor's own deposition leaves 50 K of rev-vdW-DF2's window if its carbon can also become graphite with no barrier. At 350 °C rev-vdW-DF2 favours solid C after Ir(MeCp)(cod), by 0.96 eV an atom. The model keeps such atoms on top, for another dose to remove, so a real film may be less pure, or that solid. The precursor's carbon has no sink in the model's main runs, so any that stays shuts the face, and limits the growth by assumption. A lack of deposition by the precursor alone, or a window's upper end, is therefore no sign that it's stable. In the other limit, if its carbon can also become graphite with no barrier, which may be too easy, the precursor alone first goes on depositing at 325 °C in rev-vdW-DF2. Only bare C atoms and chains become graphite, so any other fragments can jam the face, and delay that by over 100 K.", "rev-vdW-DF2": 150.0, "r²SCAN+rVV10": 150.0, "optB88-vdW": 175.0, "RPBE": 0.0}, {"member": "Ir(acac)(CO)2", "note": "With shared crowding, 100 K. The precursor's own deposition leaves 0 K of rev-vdW-DF2's window if its carbon can also become graphite with no barrier. At 300 °C rev-vdW-DF2 favours solid C after Ir(acac)(CO)2, by 1.09 eV an atom. The model keeps such atoms on top, for another dose to remove, so a real film may be less pure, or that solid. The precursor's carbon has no sink in the model's main runs, so any that stays shuts the face, and limits the growth by assumption. A lack of deposition by the precursor alone, or a window's upper end, is therefore no sign that it's stable. In the other limit, if its carbon can also become graphite with no barrier, which may be too easy, the precursor alone first goes on depositing at 175 °C in rev-vdW-DF2. Only bare C atoms and chains become graphite, so any other fragments can jam the face, and delay that by over 100 K.", "optB88-vdW": 225.0, "RPBE": 0.0}, {"member": "Ir(acac)3", "note": "With shared crowding, 100 K. The precursor's own deposition leaves 0 K of rev-vdW-DF2's window if its carbon can also become graphite with no barrier. At 350 °C rev-vdW-DF2 favours solid C after Ir(acac)3, by 0.36 eV an atom. The model keeps such atoms on top, for another dose to remove, so a real film may be less pure, or that solid. The precursor's carbon has no sink in the model's main runs, so any that stays shuts the face, and limits the growth by assumption. A lack of deposition by the precursor alone, or a window's upper end, is therefore no sign that it's stable. Only bare C atoms and chains become graphite, so any other fragments can jam the face, and delay that by over 100 K. Near or below the simulated amounts of C*, DFT's layers rebuild the face or react, so their saturation is unsure, and a real face may go on reacting.", "rev-vdW-DF2": 125.0, "r²SCAN+rVV10": 175.0, "optB88-vdW": 175.0, "RPBE": 0.0}, {"member": "Ir(cod)Cp", "note": "With shared crowding, 50 K. The precursor's own deposition leaves 0 K of rev-vdW-DF2's window if its carbon can also become graphite with no barrier. At 350 °C rev-vdW-DF2 favours solid C after Ir(cod)Cp, by 1.03 eV an atom. The model keeps such atoms on top, for another dose to remove, so a real film may be less pure, or that solid. The precursor's carbon has no sink in the model's main runs, so any that stays shuts the face, and limits the growth by assumption. A lack of deposition by the precursor alone, or a window's upper end, is therefore no sign that it's stable. In the other limit, if its carbon can also become graphite with no barrier, which may be too easy, the precursor alone first goes on depositing at 300 °C in rev-vdW-DF2. Only bare C atoms and chains become graphite, so any other fragments can jam the face, and delay that by over 100 K.", "rev-vdW-DF2": 125.0, "r²SCAN+rVV10": 150.0, "optB88-vdW": 150.0, "RPBE": 0.0}, {"member": "Ir(hfac)(CO)2", "note": "With shared crowding, 75 K. At 325 °C rev-vdW-DF2 favours solid C after Ir(hfac)(CO)2, by 0.77 eV an atom. The model keeps such atoms on top, for another dose to remove, so a real film may be less pure, or that solid. The precursor's carbon has no sink in the model's main runs, so any that stays shuts the face, and limits the growth by assumption. A lack of deposition by the precursor alone, or a window's upper end, is therefore no sign that it's stable. In the other limit, if its carbon can also become graphite with no barrier, which may be too easy, the precursor alone still stops up to 650 °C in rev-vdW-DF2. Other residues, or fragments that don't reach bare C, can still shut the face, so that is no sign of stability either.", "rev-vdW-DF2": 175.0, "r²SCAN+rVV10": 200.0, "optB88-vdW": 200.0, "RPBE": 0.0}, {"member": "IrCp(CO)2", "note": "With shared crowding, 25 K. The precursor's own deposition leaves 0 K of rev-vdW-DF2's window if its carbon can also become graphite with no barrier. At 350 °C rev-vdW-DF2 favours solid C after IrCp(CO)2, by 1.36 eV an atom. The model keeps such atoms on top, for another dose to remove, so a real film may be less pure, or that solid. As the precursor lands, a ligand already lets go of much of its hold on the metal, so its binding includes that, and its first barriers aren't those of the whole molecule. Whether a search finds such a form is partly chance, and can make similar precursors' binding differ by over 2 eV. The precursor's carbon has no sink in the model's main runs, so any that stays shuts the face, and limits the growth by assumption. A lack of deposition by the precursor alone, or a window's upper end, is therefore no sign that it's stable. Only bare C atoms and chains become graphite, so any other fragments can jam the face, and delay that by over 100 K. Growth counts as self-limited at 625 to 650 °C in rev-vdW-DF2, but may not be saturated, since at up to 100 K less the deposit rises steeply with a longer dose.", "rev-vdW-DF2": 150.0, "r²SCAN+rVV10": 175.0, "optB88-vdW": 150.0, "RPBE": 0.0}, {"member": "IrF6", "note": "IrF4 leaves as fast as its vapour pressure in the model allows at 50 to 75 °C in r²SCAN+rVV10. That rate is an upper bound, and the pressure can be several powers of ten off, so any etching, onset or end of growth there is unsure. Whether the film grows up to 400 °C in rev-vdW-DF2 is reversed if a metal atom can join or leave the film with one halogen, as at a kink.", "rev-vdW-DF2": 0.0, "r²SCAN+rVV10": 0.0, "optB88-vdW": 0.0, "RPBE": 0.0}]}]}